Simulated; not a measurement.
{"series": "Adsorption of the methylchlorosilanes on Ge(100)-(2×1), with one OH and one H on each dimer, and every OH on the same side of the row", "what_changes": "the number of Cl", "about": "These values are gathered from the members' own records, and the series may have further members that aren't given here. A pair of members is compared in the methods that have both. The methods disagree on it if two put it in opposite orders, each by more than any stated margin, and it's otherwise too close to tell if one is within that margin. Signs are counted likewise. A percentage is null where the mean size is within the margin. Agreement between methods doesn't show that they're right.", "quantities": [{"quantity": "adsorption energy, in eV", "methods_and_checks": ["Plane-wave PAW DFT, with one adsorbate in a periodic slab's cell. A learned potential proposed the poses, r²SCAN+rVV10 relaxed the best, and the other functionals took its lowest structure, which they relaxed again on metals and left as it was elsewhere, so another form may be lower in them. Each value is for the lowest structure found in which the adsorbate stays whole, counted from the clean slab and the free adsorbate, and is negative for binding. A member that reacted in every start, or in effect in its lowest structure, is missing. Reactions weren't searched for and no barrier was calculated, so a member with no remark on a lower product may be only metastable too. Members can also differ in their cell, as each one's coverage shows, and unlike surfaces in their slab's thickness and in how fully they're ended."], "members": [{"member": "SiMe4", "note": "0.8 per nm²; no bond to the surface; its class is unchecked against measurements", "r²SCAN+rVV10": -0.38, "rev-vdW-DF2": -0.34, "RPBE-D3": -0.4, "HSE06-D3": -0.45, "ωB97M-V": -0.41}, {"member": "SiMe3Cl", "note": "0.8 per nm²; hydrogen-bonded; the search also met a lower product of a reaction, at -0.94 eV in r²SCAN+rVV10; its class is unchecked against measurements", "r²SCAN+rVV10": -0.53, "rev-vdW-DF2": -0.48, "RPBE-D3": -0.45, "HSE06-D3": -0.56, "ωB97M-V": -0.55}, {"member": "SiCl4", "note": "0.8 per nm²; Si bonded to the surface's O at 1.72 Å, hydrogen-bonded; the search also met a lower product of a reaction, at -1.51 eV in r²SCAN+rVV10; its class is unchecked against measurements", "r²SCAN+rVV10": -0.51, "rev-vdW-DF2": -0.49, "RPBE-D3": -0.21, "HSE06-D3": -0.6, "ωB97M-V": -0.59}], "agreement": {"margin": 0.05, "all methods": {"on_each_member's_sign": {"agree": 3, "disagree": 0}, "on_each_pair's_order": {"agree": 0, "disagree": 1, "too_close_to_tell": 2}}, "rev-vdW-DF2 against r²SCAN+rVV10": {"on_each_member's_sign": {"agree": 3, "disagree": 0}, "on_each_pair's_order": {"agree": 2, "disagree": 0, "too_close_to_tell": 1}, "mean_difference": 0.0367, "mean_absolute_difference_as_percent_of_the_mean_size": 7.7, "mean_absolute_difference_in_changes_between_members_as_percent_of_their_mean_size": 20.0}, "RPBE-D3 against r²SCAN+rVV10": {"on_each_member's_sign": {"agree": 3, "disagree": 0}, "on_each_pair's_order": {"agree": 0, "disagree": 1, "too_close_to_tell": 2}, "mean_difference": 0.12, "mean_absolute_difference_as_percent_of_the_mean_size": 28.2, "mean_absolute_difference_in_changes_between_members_as_percent_of_their_mean_size": 213.3}, "HSE06-D3 against r²SCAN+rVV10": {"on_each_member's_sign": {"agree": 3, "disagree": 0}, "on_each_pair's_order": {"agree": 2, "disagree": 0, "too_close_to_tell": 1}, "mean_difference": -0.0633, "mean_absolute_difference_as_percent_of_the_mean_size": 13.4, "mean_absolute_difference_in_changes_between_members_as_percent_of_their_mean_size": 40.0}, "ωB97M-V against r²SCAN+rVV10": {"on_each_member's_sign": {"agree": 3, "disagree": 0}, "on_each_pair's_order": {"agree": 2, "disagree": 0, "too_close_to_tell": 1}, "mean_difference": -0.0433, "mean_absolute_difference_as_percent_of_the_mean_size": 9.2, "mean_absolute_difference_in_changes_between_members_as_percent_of_their_mean_size": 40.0}}}]}